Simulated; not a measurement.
{"material": "P6/mmm ScB₂(11-20) on I4₁/a SrMoO₄(001)", "family": "metals on semiconductors and insulators", "design": {"substrate": "SrMoO4", "film": "ScB2", "fit": 1}, "method": "One abrupt interface between two stoichiometric slabs in vacuum, at 0 K, with the film strained to the substrate. Indices are on the axes of each space group's standard setting. Each crystal was relaxed beforehand in r²SCAN+rVV10 in VASP. The learned potential PET-MAD ranked its faces and endings, and with D3 chose the arrangement, and but for magnetic metals and some other magnets set the film's thinning and inner displacements and each slab's far face, which DFT holds as they are. r²SCAN+rVV10 in our DFT code (PAW, 480 eV, dipole correction) relaxed up to 6 Å on each side of the interface, and the same atoms of each slab alone, for up to three pairs of endings. The values are those of the pair with the highest work of separation less the cost of its two cuts, which is the potential's less what the bare slabs gain in DFT. Band edges are those of the unstrained bulk crystals in HSE06, plus any spin–orbit shift from r²SCAN in VASP, lined up by the atoms' potentials in each slab's middle, and followed to the interface along any field there.", "check_against_measurements": {"summary": "The barriers were compared with published measurements on 249 pairs, whatever face was measured and with a pair's two barriers related by its measured gap, and were 0.45 eV off for electrons and 0.53 for holes (root mean square), with the largest misses on wide gaps. Their differences between two substrates under one metal beat predicting none, though for electrons only narrowly without the gaps of over 5 eV, but those between two metals on one substrate didn't: they were 0.44 eV off against 0.38, though 70% of those measured at 0.2 eV or more had the right sign. The works were compared with those of 62 pairs, mostly from liquid drops on ceramics or glass and then raised by 28% (the median by which the solid metals' calculated surface energies exceed their liquids' measured surface tensions), and were 0.76 J/m² too high on average, most of all on nitrides, SiC and diamond, and their differences were worse than predicting none (1.04 against 0.54 J/m²). The dipole is unchecked. Where two metals' barriers were calculated to differ by 0.65 eV or more, the measured difference was typically a third of that, so a ranking of metals is the calculation's, and may not hold in real contacts. The 25 electron barriers that were calculated at 0.6 eV or less, with 1.5 eV or more for holes, were 0.5 eV too low on average. About a fifth of the library was added after this comparison: most of its magnets, ordered alloys and semimetals, every crystal of over 24 atoms, and those with Pr, Nd or a noble gas. Eleven electron barriers with those metals, seven of them Cr's, were then 0.77 eV off, or 0.43 without Cr on BN, which was 2.2 eV too low. Three more were stopped unfinished.", "properties": {"electron barrier": {"bar": "missed, with an error in a change of substrate of 0.63 eV, against a bar of 0.40 and 1.31 for predicting no change", "least_change_taken_as_resolved": "0.65 eV"}, "hole barrier": {"bar": "missed, with an error in a change of substrate of 0.80 eV, against a bar of 0.40 and 1.71 for predicting no change", "least_change_taken_as_resolved": "0.8 eV"}}, "failed": {"a barrier's change between two metals on one substrate": "an error of 0.44 eV, against a bar of 0.40 and 0.38 for predicting no change", "work of separation": "an error in a change of 1.04 J/m², against a bar of 0.45 and 0.54 for predicting no change"}}, "known_limit": "Against measurements of liquid metals on crystals with a gap, this method's works of separation did worse than predicting no change. They are those of ideal, clean faces, and can be many times the measured ones, above all on diamond, SiC and nitrides. Our DFT code often warns that a k-mesh, which is shifted off Γ, lacks the crystal's symmetry. For 107 bulk crystals with that warning, the HSE06 gaps were within 0.1 eV of VASP's. Its effect on the slabs is untested.", "warnings": ["Nothing tests how far the two crystals would react in time, or whether this interface could be grown. Other faces, endings or oxygen contents can give very different values."], "caution": "Some of these results are doubtful; see the notes after them.", "substrate": {"formula": "SrMoO4", "space_group": "I4_1/a", "lattice_lengths_A": [5.392, 5.392, 11.893], "face": "(001)", "cells_in_the_ending": 1, "outer_planes_before_relaxing": "O₂, SrMo at 1.0 Å, O₂ at 2.0 Å, O₂ at 3.0 Å", "on_the_relaxed_bare_face": "each element's outermost atom lies at a depth of 0.0 Å for O, 1.0 Å for Sr and 1.0 Å for Mo", "hse06_gap_eV": 5.18, "r2scan_rvv10_gap_without_spin_orbit_coupling_eV": 4.1, "spin_orbit_coupling_included": true, "bare_ionisation_energy_eV": 8.21, "bare_electron_affinity_eV": 3.02}, "film": {"formula": "ScB2", "space_group": "P6/mmm", "lattice_lengths_A": [3.143, 3.143, 3.53], "face": "(11-20)", "cells_in_the_ending": 1, "outer_planes_before_relaxing": "ScB₂, ScB₂ at 1.6 Å", "on_the_relaxed_bare_face": "each element's outermost atom lies at a depth of 0.0 Å for Sc and 0.3 Å for B", "note": "The lattice lengths are the unstrained crystal's, and the bare levels the strained film's.", "bare_work_function_eV": 3.79}, "fit": "3 cells of ScB₂(11-20) on 2 of SrMoO₄(001), with [1-100] along [100], in 58.1 Å² and 156 atoms; the film is strained by +1.8% and −1.0% in the plane and −0.1% along its normal", "values": {"electron_barrier_eV": 0.34, "hole_barrier_eV": 4.84, "work_of_separation_J_per_m2": 1.68, "shortest_distance_across_A": 1.48, "interface_dipole_eV": 0.43}, "standard_errors": {"electron_barrier_eV": 0.2, "hole_barrier_eV": 0.2, "interface_dipole_eV": 0.2}, "definitions": {"electron_barrier_eV": "The substrate's conduction edge less the Fermi level.", "hole_barrier_eV": "The Fermi level less the substrate's valence edge.", "work_of_separation_J_per_m2": "The energy to part the interface into two relaxed slabs, with the film still strained.", "shortest_distance_across_A": "The shortest distance between an atom of the substrate and one of the film.", "interface_dipole_eV": "How far joining raises the film's levels against the substrate's, from where a common vacuum level puts them.", "standard_errors": "Rough allowances for tied endings, a field in a slab, charge in r²SCAN's bands or a semimetal's gap on the k-mesh. They aren't statistical, and leave out the method's own error."}, "search": ["the learned potential PET-MAD, with D3's dispersion, relaxed 32 placings, and has a work of separation of 2.13 J/m² for this one", "SrMoO₄ ends, before relaxing and in one cell of its face, in O₂, SrMo at 1.0 Å, O₂ at 2.0 Å, O₂ at 3.0 Å", "ScB₂ ends, before relaxing and in one cell of its face, in ScB₂, ScB₂ at 1.6 Å"], "other_endings": [], "bonding": "shortest distance across 1.48 Å (B–O, the film's atom first); contacts within 1.17 times their covalent radii and 0.7 Å of both atoms' shortest: B–O 3.4 per nm² at 1.48–1.49 Å, Sc–O 10.3 per nm² at 2.06–2.22 Å, B–Mo 3.4 per nm² at 2.14 Å", "structure": {"cell_A": [[5.392, 0.0, 0.0], [0.0, 10.783, 0.0], [0.0, 0.0, 46.08]], "symbols": "O O Sr Mo O O O O Sr Mo O O O O Sr Mo O O O O Sr Mo O O O O Sr Mo O O O O Sr Mo O O O O Sr Mo O O O O Sr Mo O O O O Sr Mo O O O O Sr Mo O O O O Sr Mo O O O O Sr Mo O O O O Sr Mo O O O O Sr Mo O O Sc B B Sc B B Sc B B Sc B B Sc B B Sc B B Sc B B Sc B B Sc B B Sc B B Sc B B Sc B B Sc B B Sc B B Sc B B Sc B B Sc B B Sc B B Sc B B Sc B B Sc B B Sc B B Sc B B Sc B B", "substrate_atoms": 84, "positions_from_the_learned_potential_A": [[0.83, 4.21, 6.63], [4.55, 1.18, 6.63], [2.69, 2.7, 7.6], [5.39, 5.39, 7.62], [4.1, 4.54, 8.54], [1.29, 0.85, 8.54], [1.27, 3.49, 9.56], [4.12, 1.9, 9.56], [2.69, 5.39, 10.53], [5.39, 2.7, 10.52], [4.63, 3.95, 11.51], [0.76, 1.44, 11.51], [3.46, 1.42, 12.53], [1.93, 3.97, 12.53], [5.39, 5.39, 13.51], [2.7, 2.7, 13.51], [1.42, 1.93, 14.49], [3.97, 3.46, 14.49], [3.97, 0.76, 15.5], [1.42, 4.63, 15.5], [5.39, 2.7, 16.48], [2.7, 5.39, 16.48], [1.93, 1.27, 17.46], [3.46, 4.12, 17.46], [0.76, 4.12, 18.48], [4.63, 1.27, 18.48], [2.7, 2.7, 19.46], [5.39, 5.39, 19.46], [4.12, 4.63, 20.44], [1.27, 0.76, 20.44], [1.36, 3.47, 21.55], [4.09, 1.94, 21.55], [2.7, 5.39, 22.45], [0.05, 2.69, 22.44], [4.73, 3.94, 23.48], [0.8, 1.37, 23.38], [3.89, 1.59, 26.52], [2.18, 4.03, 25.43], [5.39, 0.0, 25.33], [2.51, 2.83, 26.72], [1.11, 1.71, 26.45], [4.42, 3.99, 27.39], [0.83, 9.61, 6.63], [4.55, 6.58, 6.63], [2.69, 8.09, 7.6], [5.39, 0.0, 7.62], [4.1, 9.93, 8.54], [1.29, 6.24, 8.54], [1.27, 8.88, 9.56], [4.12, 7.3, 9.56], [2.69, 0.0, 10.53], [5.39, 8.09, 10.52], [4.63, 9.35, 11.51], [0.76, 6.83, 11.51], [3.46, 6.82, 12.53], [1.93, 9.36, 12.53], [5.39, 10.78, 13.51], [2.7, 8.09, 13.51], [1.42, 7.33, 14.49], [3.97, 8.85, 14.49], [3.97, 6.15, 15.5], [1.42, 10.02, 15.5], [5.39, 8.09, 16.48], [2.7, 10.78, 16.48], [1.93, 6.66, 17.46], [3.46, 9.51, 17.46], [0.76, 9.51, 18.48], [4.63, 6.66, 18.48], [2.7, 8.09, 19.46], [5.39, 10.78, 19.46], [4.12, 10.02, 20.44], [1.27, 6.15, 20.44], [1.3, 8.84, 21.55], [4.03, 7.32, 21.55], [2.7, 10.78, 22.24], [5.34, 8.1, 22.44], [4.6, 9.41, 23.38], [0.66, 6.83, 23.47], [3.23, 6.75, 25.43], [1.5, 9.18, 26.52], [0.0, 5.39, 25.42], [2.88, 7.95, 26.72], [0.98, 6.78, 27.39], [4.28, 9.08, 26.46], [2.7, 1.79, 39.45], [0.8, 3.59, 39.22], [4.58, 3.59, 39.22], [5.39, 1.79, 37.79], [3.57, 3.59, 37.84], [1.82, 3.59, 37.85], [2.69, 1.79, 36.28], [0.9, 3.59, 36.26], [4.49, 3.59, 36.26], [5.39, 1.79, 34.71], [3.59, 3.59, 34.71], [1.79, 3.59, 34.71], [2.7, 1.78, 33.15], [0.9, 3.58, 33.16], [4.5, 3.58, 33.16], [0.0, 1.78, 31.58], [3.61, 3.57, 31.62], [1.8, 3.57, 31.62], [2.7, 1.82, 30.06], [0.91, 3.59, 30.03], [4.51, 3.58, 30.07], [5.35, 1.94, 28.17], [3.62, 3.7, 28.6], [1.88, 3.64, 28.59], [2.7, 5.39, 39.45], [0.8, 7.19, 39.22], [4.58, 7.19, 39.22], [5.39, 5.39, 37.79], [3.57, 7.18, 37.84], [1.82, 7.18, 37.85], [2.69, 5.39, 36.28], [0.9, 7.18, 36.26], [4.49, 7.18, 36.26], [5.39, 5.39, 34.71], [3.59, 7.19, 34.71], [1.79, 7.19, 34.71], [2.69, 5.39, 33.17], [0.89, 7.2, 33.16], [4.49, 7.19, 33.16], [5.39, 5.39, 31.62], [3.59, 7.2, 31.62], [1.78, 7.2, 31.62], [2.69, 5.39, 30.15], [0.88, 7.2, 30.07], [4.48, 7.19, 30.03], [0.0, 5.39, 28.56], [3.52, 7.13, 28.59], [1.77, 7.07, 28.6], [2.7, 8.98, 39.45], [0.8, 10.78, 39.22], [4.58, 10.78, 39.22], [5.39, 8.98, 37.79], [3.57, 10.78, 37.84], [1.82, 10.78, 37.85], [2.69, 8.98, 36.28], [0.9, 10.78, 36.26], [4.49, 10.78, 36.26], [5.39, 8.98, 34.71], [3.59, 10.78, 34.71], [1.79, 10.78, 34.71], [2.69, 8.99, 33.15], [0.89, 10.78, 33.14], [4.5, 10.78, 33.14], [5.38, 9.0, 31.58], [3.59, 10.78, 31.58], [1.8, 10.78, 31.58], [2.69, 8.96, 30.06], [0.86, 10.77, 29.96], [4.53, 0.0, 29.96], [0.05, 8.85, 28.17], [3.47, 10.77, 28.71], [1.91, 0.0, 28.71]], "relaxed_positions_A": [[0.83, 4.21, 6.63], [4.55, 1.18, 6.63], [2.69, 2.7, 7.6], [5.39, 5.39, 7.62], [4.1, 4.54, 8.54], [1.29, 0.85, 8.54], [1.27, 3.49, 9.56], [4.12, 1.9, 9.56], [2.69, 5.39, 10.53], [5.39, 2.7, 10.52], [4.63, 3.95, 11.51], [0.76, 1.44, 11.51], [3.46, 1.42, 12.53], [1.93, 3.97, 12.53], [5.39, 5.39, 13.51], [2.7, 2.7, 13.51], [1.42, 1.93, 14.49], [3.97, 3.46, 14.49], [3.97, 0.76, 15.5], [1.42, 4.63, 15.5], [5.39, 2.7, 16.48], [2.7, 5.39, 16.48], [1.93, 1.27, 17.46], [3.46, 4.12, 17.46], [0.76, 4.12, 18.48], [4.63, 1.27, 18.48], [2.7, 2.7, 19.46], [5.39, 5.39, 19.46], [4.12, 4.63, 20.44], [1.27, 0.76, 20.44], [1.38, 3.48, 21.51], [4.09, 1.93, 21.5], [2.7, 5.39, 22.59], [0.06, 2.68, 22.4], [4.73, 3.95, 23.42], [0.81, 1.36, 23.33], [3.88, 1.62, 26.47], [2.2, 4.06, 25.33], [5.39, -0.0, 25.29], [2.51, 2.87, 26.64], [1.09, 1.77, 26.36], [4.4, 4.01, 27.34], [0.83, 9.61, 6.63], [4.55, 6.58, 6.63], [2.69, 8.09, 7.6], [5.39, 0.0, 7.62], [4.1, 9.93, 8.54], [1.29, 6.24, 8.54], [1.27, 8.88, 9.56], [4.12, 7.3, 9.56], [2.69, 0.0, 10.53], [5.39, 8.09, 10.52], [4.63, 9.35, 11.51], [0.76, 6.83, 11.51], [3.46, 6.82, 12.53], [1.93, 9.36, 12.53], [5.39, 10.78, 13.51], [2.7, 8.09, 13.51], [1.42, 7.33, 14.49], [3.97, 8.85, 14.49], [3.97, 6.15, 15.5], [1.42, 10.02, 15.5], [5.39, 8.09, 16.48], [2.7, 10.78, 16.48], [1.93, 6.66, 17.46], [3.46, 9.51, 17.46], [0.76, 9.51, 18.48], [4.63, 6.66, 18.48], [2.7, 8.09, 19.46], [5.39, 10.78, 19.46], [4.12, 10.02, 20.44], [1.27, 6.15, 20.44], [1.3, 8.86, 21.51], [4.01, 7.3, 21.51], [2.7, 10.78, 22.28], [5.34, 8.1, 22.4], [4.58, 9.42, 23.33], [0.66, 6.83, 23.42], [3.2, 6.72, 25.32], [1.5, 9.15, 26.47], [0.0, 5.39, 25.38], [2.89, 7.91, 26.64], [0.99, 6.77, 27.34], [4.3, 9.01, 26.36], [2.7, 1.79, 39.44], [0.8, 3.59, 39.21], [4.59, 3.59, 39.22], [5.39, 1.79, 37.78], [3.57, 3.59, 37.84], [1.82, 3.59, 37.84], [2.7, 1.79, 36.27], [0.9, 3.59, 36.25], [4.49, 3.59, 36.26], [5.39, 1.79, 34.71], [3.59, 3.59, 34.71], [1.8, 3.59, 34.71], [2.7, 1.79, 33.14], [0.89, 3.58, 33.14], [4.5, 3.59, 33.15], [0.0, 1.78, 31.55], [3.61, 3.58, 31.59], [1.79, 3.58, 31.59], [2.7, 1.83, 30.01], [0.91, 3.62, 30.01], [4.51, 3.6, 30.04], [5.36, 1.95, 28.1], [3.6, 3.7, 28.55], [1.87, 3.63, 28.54], [2.7, 5.39, 39.44], [0.8, 7.19, 39.21], [4.59, 7.19, 39.22], [5.39, 5.39, 37.78], [3.57, 7.18, 37.84], [1.82, 7.18, 37.84], [2.7, 5.39, 36.27], [0.9, 7.18, 36.25], [4.49, 7.18, 36.26], [5.39, 5.39, 34.71], [3.59, 7.19, 34.71], [1.8, 7.19, 34.71], [2.7, 5.39, 33.16], [0.89, 7.19, 33.15], [4.5, 7.2, 33.14], [5.39, 5.39, 31.6], [3.6, 7.2, 31.59], [1.78, 7.2, 31.59], [2.7, 5.39, 30.1], [0.88, 7.18, 30.04], [4.48, 7.16, 30.01], [-0.0, 5.39, 28.5], [3.52, 7.15, 28.54], [1.79, 7.08, 28.55], [2.7, 8.98, 39.44], [0.8, 10.78, 39.21], [4.59, 10.78, 39.22], [5.39, 8.98, 37.78], [3.57, 10.78, 37.84], [1.82, 10.78, 37.84], [2.7, 8.98, 36.27], [0.9, 10.78, 36.25], [4.49, 10.78, 36.26], [5.39, 8.98, 34.71], [3.59, 10.78, 34.71], [1.8, 10.78, 34.71], [2.69, 8.99, 33.14], [0.89, 10.78, 33.13], [4.5, 10.78, 33.13], [5.39, 9.0, 31.55], [3.59, 10.78, 31.57], [1.8, 10.78, 31.57], [2.69, 8.95, 30.01], [0.87, 10.79, 29.95], [4.52, -0.01, 29.95], [0.03, 8.83, 28.1], [3.48, 10.76, 28.68], [1.91, 0.01, 28.67]], "largest_force_eV_per_A": 0.054}, "notes_on_the_results": {"warnings": ["The Fermi level has reached r²SCAN's own conduction band, whose carriers hold it back, so the barriers are less sure. The edges are read just behind the relaxed atoms.", "The joined cell has rearranged, moving an atom of O in SrMoO₄ by 2.1 Å, and another search could end elsewhere.", "The crystals have begun to react or mix, and the values include that. These atoms have lost at least half of their shortest bonds to their own crystal, and are bonded to the other: 2 O of SrMoO₄ (from Mo to B)."]}, "run_times": ["structure search with the learned potential PET-MAD and D3 (156 atoms): 400 s on 16 vCPUs (AMD EPYC).", "r²SCAN+rVV10 potentials and edges of a bulk crystal in our DFT code (12 atoms): 10 s on 16 vCPUs (Intel Xeon).", "HSE06 band edges of a bulk crystal in our DFT code (12 atoms): 11 s on 16 vCPUs (AMD EPYC).", "r²SCAN+rVV10 relaxation of a slab in our DFT code, 3 runs (72 to 156 atoms): 63 to 536 s each on 16 vCPUs (Intel Xeon).", "r²SCAN+rVV10 single point of a slab in our DFT code, 3 runs (72 to 156 atoms): 73 to 554 s each on 16 vCPUs (Intel Xeon)."]}